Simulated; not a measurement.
{"material": "amorphous Si₈₅Al₈Ti₇ oxide", "family": "silicate, aluminate and oxynitride glasses", "design": {"Al": 8, "Mg": 0, "Sr": 0, "La": 0, "Y": 0, "Sc": 0, "Ta": 0, "Ti": 7, "nitrogen": 0}, "nominal_atomic_percent": {"Si": 28.72, "Al": 2.7, "Ti": 2.37, "O": 66.22}, "method": "One small cell of this glass, which a learned potential quenched from the melt. r²SCAN in the DFT code relaxed the atoms without spin, in a cell whose volume the potential had set, and HSE06 was run on the result. A gap lies between a cell's highest filled and lowest empty levels at Γ, so tail and defect states count. The formation energy is from the elements' crystals and O₂ and N₂ molecules, with no correction. The quench is many orders of magnitude faster than any real melt's, and the glass has no hydrogen or pores, so a deposited film may be denser or lighter. This composition may crystallise or unmix when it is really melted.", "check_against_measurements": "None of these values has been checked against measurements.", "atoms_in_the_cell": {"Al": 2, "O": 53, "Si": 23, "Ti": 2}, "shows_crystalline_order": false, "formation_energy_ev_per_atom": -2.923, "r2scan_gap_ev": 3.343, "hse06_gap_ev": 4.681, "relaxation": {"converged": true, "steps": 7, "energy_change_ev": -0.083, "largest_force_left_ev_per_angstrom": 0.049}, "structure_from_the_learned_potential": {"cubic_cell_side_angstrom": 10.71, "positions_angstrom": {"Al": [[0.835, 0.066, 6.925], [4.589, 6.961, 3.897]], "O": [[4.952, 1.301, 0.855], [0.295, 9.826, 1.238], [1.95, 3.23, 7.296], [4.002, 4.0, 8.732], [2.131, 9.517, 6.944], [6.723, 10.523, 4.048], [1.702, 1.102, 5.862], [8.734, 6.047, 9.497], [5.782, 4.02, 5.077], [9.752, 3.293, 9.376], [6.725, 6.742, 0.415], [0.266, 1.324, 2.625], [6.082, 6.762, 4.871], [6.353, 5.075, 9.012], [2.087, 7.974, 0.646], [6.796, 8.996, 6.197], [0.226, 0.946, 8.357], [9.913, 1.198, 0.119], [3.879, 5.396, 3.965], [3.277, 7.988, 4.937], [5.399, 3.725, 0.255], [7.512, 5.024, 3.423], [9.323, 3.215, 3.318], [3.41, 3.02, 5.122], [2.694, 5.263, 1.058], [5.242, 8.628, 10.458], [0.312, 6.012, 0.503], [6.091, 2.383, 8.709], [8.683, 4.503, 1.078], [8.342, 1.126, 8.67], [1.632, 3.758, 9.927], [4.858, 7.555, 2.28], [1.669, 6.818, 2.909], [2.251, 9.352, 2.917], [4.556, 10.174, 5.661], [0.896, 3.2, 4.586], [3.142, 1.66, 9.396], [8.847, 8.954, 3.956], [7.054, 2.704, 2.034], [2.784, 10.524, 0.564], [4.449, 8.533, 7.714], [0.557, 8.209, 4.761], [6.766, 7.609, 8.551], [2.725, 2.433, 1.126], [4.66, 3.134, 2.816], [10.132, 10.172, 6.075], [9.153, 7.732, 6.248], [6.158, 10.353, 8.752], [0.737, 3.767, 1.913], [7.006, 8.925, 1.901], [8.684, 0.127, 2.173], [6.641, 0.897, 6.549], [7.684, 5.515, 6.201]], "Si": [[9.786, 1.637, 9.25], [7.154, 6.323, 9.634], [6.824, 1.032, 8.171], [8.125, 3.858, 2.457], [5.586, 8.845, 8.875], [0.181, 2.86, 3.17], [6.804, 5.247, 4.864], [5.486, 3.75, 9.34], [9.849, 8.842, 5.254], [1.885, 8.107, 3.894], [5.913, 7.981, 1.138], [3.419, 1.25, 0.26], [1.868, 9.441, 1.32], [2.634, 3.117, 8.768], [1.971, 3.819, 0.843], [1.97, 2.643, 5.726], [4.384, 3.902, 4.216], [5.516, 2.701, 1.52], [3.567, 9.12, 6.414], [10.123, 0.452, 1.529], [1.669, 6.53, 1.277], [7.794, 9.799, 3.029], [6.184, 10.374, 5.583]], "Ti": [[9.782, 4.852, 10.41], [7.445, 7.338, 6.548]]}}, "structure_relaxed_by_dft": {"cubic_cell_side_angstrom": 10.71, "positions_angstrom": {"Al": [[0.823, 0.099, 6.943], [4.578, 6.968, 3.906]], "O": [[4.947, 1.279, 0.861], [0.292, 9.811, 1.264], [1.958, 3.204, 7.267], [4.021, 3.987, 8.659], [2.146, 9.556, 6.953], [6.718, 10.502, 4.046], [1.633, 1.107, 5.802], [8.718, 6.064, 9.503], [5.771, 4.003, 5.077], [9.765, 3.311, 9.449], [6.681, 6.717, 0.415], [0.259, 1.322, 2.639], [6.083, 6.757, 4.868], [6.365, 5.044, 9.0], [2.094, 7.965, 0.674], [6.814, 8.986, 6.193], [0.262, 1.014, 8.372], [9.929, 1.188, 0.133], [3.897, 5.395, 3.953], [3.284, 8.004, 4.948], [5.37, 3.699, 0.225], [7.461, 5.019, 3.398], [9.309, 3.22, 3.292], [3.403, 2.995, 5.092], [2.681, 5.257, 1.098], [5.26, 8.658, 10.464], [0.304, 6.029, 0.544], [6.087, 2.351, 8.705], [8.653, 4.529, 1.08], [8.375, 1.137, 8.67], [1.677, 3.775, 9.904], [4.854, 7.566, 2.285], [1.669, 6.829, 2.939], [2.245, 9.358, 2.931], [4.58, 10.18, 5.687], [0.905, 3.235, 4.533], [3.159, 1.669, 9.401], [8.846, 8.965, 3.994], [7.051, 2.701, 1.998], [2.776, 10.521, 0.57], [4.443, 8.542, 7.735], [0.57, 8.256, 4.788], [6.759, 7.59, 8.552], [2.725, 2.441, 1.132], [4.67, 3.157, 2.79], [10.109, 10.151, 6.156], [9.152, 7.709, 6.246], [6.192, 10.336, 8.734], [0.692, 3.743, 1.839], [7.03, 8.888, 1.918], [8.684, 0.122, 2.185], [6.692, 0.887, 6.54], [7.696, 5.509, 6.162]], "Si": [[9.806, 1.662, 9.278], [7.134, 6.307, 9.633], [6.857, 1.025, 8.167], [8.1, 3.858, 2.45], [5.6, 8.844, 8.873], [0.169, 2.868, 3.135], [6.785, 5.231, 4.861], [5.478, 3.726, 9.313], [9.852, 8.86, 5.283], [1.884, 8.12, 3.913], [5.912, 7.98, 1.143], [3.413, 1.254, 0.265], [1.867, 9.435, 1.336], [2.645, 3.116, 8.735], [1.964, 3.821, 0.818], [1.948, 2.64, 5.687], [4.385, 3.894, 4.206], [5.507, 2.694, 1.498], [3.573, 9.142, 6.435], [10.131, 0.446, 1.542], [1.661, 6.525, 1.31], [7.806, 9.785, 3.037], [6.21, 10.367, 5.588]], "Ti": [[9.763, 4.88, 10.443], [7.459, 7.326, 6.522]]}}, "run_times": ["a learned potential's quench at 7 K/ps in LAMMPS, 4 melts to a run, 4 runs (400 to 402 atoms): 5,813 to 5,978 s each on 4 vCPUs (AMD EPYC).", "a learned potential's quench of 6 small cells in LAMMPS (80 atoms): 240 s on 4 vCPUs (AMD EPYC).", "r²SCAN relaxation, 6 runs (80 atoms): 26 to 74 s each on 16 vCPUs (AMD EPYC, Intel Xeon).", "r²SCAN single point, 6 runs (80 atoms): 7 to 11 s each on 16 vCPUs (AMD EPYC, Intel Xeon).", "HSE06 single point, 6 runs (80 atoms): 15 to 43 s each on 16 vCPUs (AMD EPYC, Intel Xeon)."]}